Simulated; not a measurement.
{"formula": "MgV2O6", "space_group": "C2/c", "property": "band gap", "method": {"name": "HSE06, without phonons or spin–orbit coupling, but for the values that name the coupling", "program": "dft"}, "notes": ["HSE06's band edges were sought on its k-mesh, at points where the ground state's bands lie at or near their edges, and where its own levels pointed to a narrower gap. So a place that symmetry doesn't fix is usually taken from those bands, and is only rough.", "Coordinates of k are in the reciprocal axes of the conventional cell."], "structure": {"cell": {"a": 10.004, "b": 8.972, "c": 5.789, "beta": 110.86}, "sites": [["Mg", "4e", 0, 0.0859, 0.25], ["V", "8f", 0.2037, 0.4102, 0.2461], ["O", "8f", 0.117, 0.0781, 0.6381], ["O", "8f", 0.1387, 0.4915, 0.9492], ["O", "8f", 0.1484, 0.2371, 0.2272]], "relaxed_in": "r²SCAN", "starting_structure": "a guess, made by putting other elements into another crystal's structure, and relaxing or resizing it with learned potentials"}, "values": {"band_gap_eV": 4.44, "gap_type": "indirect", "valence_top_at": "Γ", "conduction_bottom_at": "near k = (0.14, 0, 0.43)", "least_direct_gap_eV": 4.49, "least_direct_gap_at": "near k = (0.19, 0.02, −0.4)", "band_gap_with_spin_orbit_eV": 4.44}, "ground_state": {"method": "r²SCAN", "program": "dft", "energy_above_hull_meV_per_atom": 0, "band_gap_eV": 3.24, "magnetic_order": "none"}, "notes_on_the_results": {"notes": ["Spin–orbit coupling doesn't change the gap in r²SCAN on this structure, and so is taken not to change HSE06's."], "on_the_method": {"known_error": "In our tests on 35 oxides of early transition metals to which it gave over 4 eV, HSE06's gap was always wider than the measured one, mostly an edge of absorption, by 1.0 eV on average."}}, "run_times": {"this_property": ["HSE06 single point with band energies (18 atoms, 30 k-points, bands at 7 k-points): 22 s on 16 vCPUs (AMD EPYC).", "r²SCAN+SOC single point with band energies (18 atoms, 36 k-points, with a search for the band edges over many further k-points): 10 s on 16 vCPUs (AMD EPYC).", "Together these used 8.5 vCPU-minutes.", "Of these, the runs added for a study of the band edges with spin–orbit coupling (methods run: r²SCAN+SOC) used 2.7 vCPU-minutes.", "A calculation may also rest on runs that weren't added for it."]}}